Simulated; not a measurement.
{"series": "Wet etching by HO₂⁻, as an oxidant, with 3 further water molecules: M(OH)–M′ in a ten-atom cage, as on a (111) face", "what_changes": "the elements", "about": "These values are gathered from the members' own records, and the series may have further members that aren't given here. A pair of members is compared in the methods that have both. The methods disagree on it if two put it in opposite orders, each by more than any stated margin, and it's otherwise too close to tell if one is within that margin. Signs are counted likewise. A percentage is null where the mean size is within the margin. Agreement between methods doesn't show that they're right.", "quantities": [{"quantity": "the free-energy barrier at 25 °C, in kJ/mol, as the largest rise from the separate reactants, their complex or an intermediate", "methods_and_checks": ["Each cluster is a free molecule, whose name gives the bond that breaks after a dash, or as atoms 1 and 2 of its SMILES, and one step's rate isn't a film's etch rate. The functionals' values are def2-TZVPD single points by PySCF 2.15.1, in SMD water unless another continuum is named, on B3LYP-D4's structures, which a learned potential proposed, and with B3LYP-D4's vibrations. Any CCSD(T) is Psi4 1.11's DLPNO, with MP2's correction to the basis limit and ωB97M-V's solvation. The separate reactants are the cluster alone, and the etchant with its waters, each at 1 mol/L but for water, which is pure. Every method's barrier is along the path whose top is the lowest found by ωB97M-V, though it may start from a minimum beside that path, and every method's highest free energy is on that same path, which needn't be the lowest by the other methods. These calculations missed their check against measurements. ωB97M-V's barriers are 13 kJ/mol (17%) off on average for molecules in water, and order 49 of 53 clearly different pairs rightly, but its differences are about as far off as the measured ones are large. Against films' etch rates it's 27 kJ/mol (30%) off for Si, Ge and their compounds, and 44 (54%) too low for metals' oxides. It orders only 24 of 35 clear pairs of films rightly, and wrongly makes nitride faster than silica in dilute HF, and Ge slower than Si in H₂O₂.", "In our oxidations by peroxides, ωB97M-V is on average 14 kJ/mol (about 12% of the barrier) above CCSD(T) at 100 highest saddles whose O–O is over 1.7 Å, by up to 49, but on average level with it at 292 shorter ones. So a barrier with a long O–O is probably too high, and its choice between two mechanisms with unlike O–O lengths is unreliable.", "The products' complex is the lowest oxidised form that was found, which may lie further steps beyond the last saddle."], "members": [{"member": "Si(OH)–Si at a corner of a ten-atom cage cut from silicon and capped with H, as on a (111) face", "note": "Oxidation in several steps.", "ωB97M-V": 39.6, "PBE0-D3(BJ)": 44.3, "r²SCAN-D4": 41.2, "LC-ωPBE-D3(BJ)": 59.5, "ωB97M-V in C-PCM": 40.1}, {"member": "Si(OH)–Ge at a corner of a ten-atom cage cut from silicon and capped with H, as on a (111) face, with Si elsewhere", "note": "Oxidation in several steps.", "ωB97M-V": 40.3, "PBE0-D3(BJ)": 49.9, "r²SCAN-D4": 46.2, "LC-ωPBE-D3(BJ)": 64.6, "ωB97M-V in C-PCM": 41.0}, {"member": "Ge(OH)–Si at a corner of a ten-atom cage cut from silicon and capped with H, as on a (111) face, with Si elsewhere", "note": "Oxidation in several steps.", "ωB97M-V": 42.8, "PBE0-D3(BJ)": 41.4, "r²SCAN-D4": 35.5, "LC-ωPBE-D3(BJ)": 77.4, "ωB97M-V in C-PCM": 37.6}, {"member": "Ge(OH)–Ge at a corner of a ten-atom cage cut from germanium and capped with H, as on a (111) face", "note": "Oxidation in several steps.", "ωB97M-V": 92.9, "PBE0-D3(BJ)": 81.5, "r²SCAN-D4": 51.5, "LC-ωPBE-D3(BJ)": 123.3, "ωB97M-V in C-PCM": 79.0}], "agreement": {"margin": 4.0, "all methods": {"on_each_member's_sign": {"agree": 4, "disagree": 0}, "on_each_pair's_order": {"agree": 3, "disagree": 2, "too_close_to_tell": 1}}, "PBE0-D3(BJ) against ωB97M-V": {"on_each_member's_sign": {"agree": 4, "disagree": 0}, "on_each_pair's_order": {"agree": 3, "disagree": 0, "too_close_to_tell": 3}, "mean_difference": 0.375, "mean_absolute_difference_as_percent_of_the_mean_size": 12.6, "mean_absolute_difference_in_changes_between_members_as_percent_of_their_mean_size": 42.5}, "r²SCAN-D4 against ωB97M-V": {"on_each_member's_sign": {"agree": 4, "disagree": 0}, "on_each_pair's_order": {"agree": 3, "disagree": 0, "too_close_to_tell": 3}, "mean_difference": -10.3, "mean_absolute_difference_as_percent_of_the_mean_size": 26.1, "mean_absolute_difference_in_changes_between_members_as_percent_of_their_mean_size": 92.9}, "LC-ωPBE-D3(BJ) against ωB97M-V": {"on_each_member's_sign": {"agree": 4, "disagree": 0}, "on_each_pair's_order": {"agree": 3, "disagree": 0, "too_close_to_tell": 3}, "mean_difference": 27.3, "mean_absolute_difference_as_percent_of_the_mean_size": 50.6, "mean_absolute_difference_in_changes_between_members_as_percent_of_their_mean_size": 30.9}, "ωB97M-V in C-PCM against ωB97M-V": {"on_each_member's_sign": {"agree": 4, "disagree": 0}, "on_each_pair's_order": {"agree": 3, "disagree": 0, "too_close_to_tell": 3}, "mean_difference": -4.47, "mean_absolute_difference_as_percent_of_the_mean_size": 9.4, "mean_absolute_difference_in_changes_between_members_as_percent_of_their_mean_size": 30.5}}}, {"quantity": "the path's highest free energy above the separate reactants at 25 °C, in kJ/mol", "methods_and_checks": ["Each cluster is a free molecule, whose name gives the bond that breaks after a dash, or as atoms 1 and 2 of its SMILES, and one step's rate isn't a film's etch rate. The functionals' values are def2-TZVPD single points by PySCF 2.15.1, in SMD water unless another continuum is named, on B3LYP-D4's structures, which a learned potential proposed, and with B3LYP-D4's vibrations. Any CCSD(T) is Psi4 1.11's DLPNO, with MP2's correction to the basis limit and ωB97M-V's solvation. The separate reactants are the cluster alone, and the etchant with its waters, each at 1 mol/L but for water, which is pure. Every method's barrier is along the path whose top is the lowest found by ωB97M-V, though it may start from a minimum beside that path, and every method's highest free energy is on that same path, which needn't be the lowest by the other methods. These calculations missed their check against measurements. ωB97M-V's barriers are 13 kJ/mol (17%) off on average for molecules in water, and order 49 of 53 clearly different pairs rightly, but its differences are about as far off as the measured ones are large. Against films' etch rates it's 27 kJ/mol (30%) off for Si, Ge and their compounds, and 44 (54%) too low for metals' oxides. It orders only 24 of 35 clear pairs of films rightly, and wrongly makes nitride faster than silica in dilute HF, and Ge slower than Si in H₂O₂.", "In our oxidations by peroxides, ωB97M-V is on average 14 kJ/mol (about 12% of the barrier) above CCSD(T) at 100 highest saddles whose O–O is over 1.7 Å, by up to 49, but on average level with it at 292 shorter ones. So a barrier with a long O–O is probably too high, and its choice between two mechanisms with unlike O–O lengths is unreliable.", "The products' complex is the lowest oxidised form that was found, which may lie further steps beyond the last saddle."], "members": [{"member": "Si(OH)–Si at a corner of a ten-atom cage cut from silicon and capped with H, as on a (111) face", "ωB97M-V": 39.6, "PBE0-D3(BJ)": 42.8, "r²SCAN-D4": 35.1, "LC-ωPBE-D3(BJ)": 59.5, "ωB97M-V in C-PCM": 35.2}, {"member": "Si(OH)–Ge at a corner of a ten-atom cage cut from silicon and capped with H, as on a (111) face, with Si elsewhere", "ωB97M-V": 35.2, "PBE0-D3(BJ)": 40.5, "r²SCAN-D4": 33.6, "LC-ωPBE-D3(BJ)": 62.5, "ωB97M-V in C-PCM": 30.9}, {"member": "Ge(OH)–Si at a corner of a ten-atom cage cut from silicon and capped with H, as on a (111) face, with Si elsewhere", "ωB97M-V": 42.8, "PBE0-D3(BJ)": 41.4, "r²SCAN-D4": 35.5, "LC-ωPBE-D3(BJ)": 77.4, "ωB97M-V in C-PCM": 37.6}, {"member": "Ge(OH)–Ge at a corner of a ten-atom cage cut from germanium and capped with H, as on a (111) face", "ωB97M-V": 92.9, "PBE0-D3(BJ)": 81.5, "r²SCAN-D4": 51.5, "LC-ωPBE-D3(BJ)": 123.3, "ωB97M-V in C-PCM": 79.0}], "agreement": {"margin": 4.0, "all methods": {"on_each_member's_sign": {"agree": 4, "disagree": 0}, "on_each_pair's_order": {"agree": 3, "disagree": 0, "too_close_to_tell": 3}}, "PBE0-D3(BJ) against ωB97M-V": {"on_each_member's_sign": {"agree": 4, "disagree": 0}, "on_each_pair's_order": {"agree": 3, "disagree": 0, "too_close_to_tell": 3}, "mean_difference": -1.08, "mean_absolute_difference_as_percent_of_the_mean_size": 10.1, "mean_absolute_difference_in_changes_between_members_as_percent_of_their_mean_size": 31.0}, "r²SCAN-D4 against ωB97M-V": {"on_each_member's_sign": {"agree": 4, "disagree": 0}, "on_each_pair's_order": {"agree": 3, "disagree": 0, "too_close_to_tell": 3}, "mean_difference": -13.7, "mean_absolute_difference_as_percent_of_the_mean_size": 26.0, "mean_absolute_difference_in_changes_between_members_as_percent_of_their_mean_size": 69.3}, "LC-ωPBE-D3(BJ) against ωB97M-V": {"on_each_member's_sign": {"agree": 4, "disagree": 0}, "on_each_pair's_order": {"agree": 4, "disagree": 0, "too_close_to_tell": 2}, "mean_difference": 28.0, "mean_absolute_difference_as_percent_of_the_mean_size": 53.3, "mean_absolute_difference_in_changes_between_members_as_percent_of_their_mean_size": 26.8}, "ωB97M-V in C-PCM against ωB97M-V": {"on_each_member's_sign": {"agree": 4, "disagree": 0}, "on_each_pair's_order": {"agree": 5, "disagree": 0, "too_close_to_tell": 1}, "mean_difference": -6.95, "mean_absolute_difference_as_percent_of_the_mean_size": 13.2, "mean_absolute_difference_in_changes_between_members_as_percent_of_their_mean_size": 16.8}}}]}